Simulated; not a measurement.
{"film": "amorphous In–Ga oxide (In:Ga = 1:5)", "defect": "two H in an oxygen vacancy", "series": "Pairs of H in oxygen vacancies in amorphous In–Ga oxide (In:Ga = 1:5), from site to site", "method": "Plane-wave PAW DFT in our DFT code, at the one k-point (¼, ¼, ¼) and at the film's own fixed lattice. r²SCAN found the structures, with the middle of a smooth cutoff at 330 eV in the searches and then at 540 eV. HSE06, DD-PBE0 and HISS are single points at those structures, at 510 eV. DD-PBE0 has 1/ε∞ = 0.298 of exact exchange, by the film's calculated ε∞, and HISS is a double range-separated hybrid. An even number of electrons was relaxed without spin, and then tested for a lower magnetic state in r²SCAN, but in the hybrids only at saddles with a narrow gap. \"HSE06, relaxed\" is no single point, but has each structure converged again in HSE06. At each charge DFT relaxed starting structures about the site, and for a full shell that stayed there a learned potential proposed more. The lowest form at the site was taken, which needn't be the lowest in the cell. Where hops were searched, it then settled, step by step, into any lower minimum that it reaches with its electrons kept, either over less than 0.2 eV or, if that minimum is no hop away, by a way no higher than its lowest hop. Values are for the settled form unless they say otherwise. At charge 0 only forms with both H on metals were searched, and others may lie lower. At +2, which was searched less widely, the pair is H₂, or one H on metal with a hydroxyl near it. A hop moves an O or H by over 1.5 Å to another site, or changes what an H is bonded to. It keeps any trapped electrons at every minimum and saddle on its way, and in r²SCAN has a barrier back of at least 0.15 eV. Its barrier is r²SCAN's highest saddle over the start, with no zero-point energy or correction for images. Where it has several, those within 0.1 eV of that one were tested too, and some lower ones, as where its prefactor is large. Its rate adds the waiting time over any of them that lengthens the wait by a quarter or more in some method. An untested one may still be the slowest. A rate is along that one way, and counts no time in any minimum but the start. A hop's end may fall further. A single hop may be undone, so these aren't the activation energies of diffusion. Climbing-image nudged elastic bands (NEBs) ran towards the likeliest neighbouring minima. A saddle was sought at each hump, and any that converged was relaxed down both sides, until saddles, or NEBs with no hump, joined the two ends, or a few rounds had run. The lowest hops found are given, with each sort of end in turn. Rates are from harmonic transition-state theory with quantum modes and no thermal expansion, times Skodje and Truhlar's tunnelling factor for a parabolic barrier. A prefactor is one saddle's rate divided by exp(−barrier/kT), so it includes the zero-point energy, which the barrier leaves out. Every method's rate has r²SCAN's prefactor, in which any other mode within 15 cm⁻¹ of zero counts as 15. The modes are the whole cell's, at the lower cutoff. Structures and charges are r²SCAN's. In, Ga and Zn count as bonded to O within 2.65, 2.35 and 2.5 Å, and to H within 2.45, 2.2 and 2.25. A bond to O is broken or made if it passes that by 0.15 Å on both sides. Coordinates are in Å from the O, the vacant site, the H or the middle of two H.", "film's_making": "The film is modelled by 8 cubic, periodic and stoichiometric cells of 180 atoms, with no surface and no hydrogen of their own. A learned potential cooled each from a melt, at 10 K/ps from 1,900 to 700 K, at no pressure. r²SCAN relaxed the cells to zero pressure, though a cube keeps a shear stress of about 1 GPa, and aged them: it put a vacancy (neutral, and +2) or a proton at each O, or a hydride beside each metal atom, relaxed, undid that and relaxed again, and kept any form that was over 0.04 eV lower with no O–O or metal–metal bond. A wider search can still find lower ones. A sputtered or ALD film isn't made so, and its structure may differ.", "known_errors": "At 34 sites r²SCAN's search was repeated with twice the effort and another seed. Of their 50 lowest barriers, 37 stayed within 0.05 eV. The rest moved by a median of 24%, and three several-fold, mostly as the defect began in another form. At the full cutoff and with opposite finite differences, 12 hops' r²SCAN prefactors moved by 0.08 of a decade (root mean square; 20%), but the harmonic approximation itself wasn't tested. Converged again in cells eight times as large, in r²SCAN at the lower cutoff, 61 barriers moved by 0.10 eV (root mean square; 12% of their mean), and most where the defect rearranges the film widely. Nine more had saddles whose filled level lay over r²SCAN's conduction edge or within 0.3 eV of it, and at least four of those ionised. Even with their electrons kept at the defect, the nine fell by 25% on average (17% in HSE06 at those structures), and two by over 75%. At the same structures, 31 r²SCAN barriers differed in VASP by 0.05 eV (root mean square; 6%). Against the RPA at the same structures, 36 barriers of defects with H were on average 12% lower in r²SCAN, and 7 to 8% in HSE06 and DD-PBE0, while HISS's scattered by 12%. For 24 of bare vacancies, the root mean square difference was 5% in HSE06 and DD-PBE0, 10% in r²SCAN and 14% in HISS.", "lab_check": "We found no measured barrier or rate that is known to be this defect's, so these values are unchecked. Models of films' anneals and transistors' drift that were built on like calculations have missed their tests against measurements.", "cell": {"atoms": "In12 Ga60 O108", "side_Å": 12.98, "film's_density_g/cm³": 5.5}, "site": "cell 8, site 99 (InGa2), an O that was chosen at random, apart from its cell's others", "charges": [{"charge": "0", "start": {"vacant_O_site_in_the_perfect_film": {"its_metals_(and_how_many_O_each_has)": "Ga at 1.87 Å (4 O), Ga at 1.89 Å (5 O), In at 2.13 Å (5 O)", "Bader_charge_e": -1.31, "electron's_potential_energy_over_the_mean_at_O_eV": 0.09}, "hydrogen_is": "two H on metals", "hydrogen": [{"nearest_O_Å": 2.481, "its_metals": "Ga at 1.74 Å (4 O), In at 1.99 Å (5 O)", "other_H_Å": 2.933, "Bader_charge_e": -0.48}, {"nearest_O_Å": 2.434, "its_metals": "Ga at 1.54 Å (3 O), In at 2.33 Å (5 O)", "other_H_Å": 2.933, "Bader_charge_e": -0.4}]}, "search": "91 relaxations at neighbouring places, 31 NEBs and 40 saddles", "ionising": "It can give electrons to the conduction band, as it becomes one H on metal and a hydroxyl. In r²SCAN the lowest such way found has its top 1.80 eV over the start. That is only an upper bound, and has no rate, since the band lies well over its true edge at this k-point.", "hops": [{"hop": "H moves among the metals", "saddles_on_the_way": 1, "H_moves_Å": [0.27, 1.79], "film's_change": {"furthest_move": "O by 1.37 Å", "move_over_0.5_Å": "2 O and 2 Ga", "bonds_broken": "1 In–O and 3 Ga–O", "bonds_made": "1 Ga–O"}, "saddle": {"its_unstable_mode_moves_most": "H", "hydrogen": [{"nearest_O_Å": 2.435, "its_metals": "Ga at 1.76 Å (4 O), In at 1.86 Å (4 O)", "other_H_Å": 2.376, "Bader_charge_e": -0.45}, {"nearest_O_Å": 2.275, "its_metals": "Ga at 1.73 Å (4 O), Ga at 2.06 Å (4 O)", "other_H_Å": 2.376, "Bader_charge_e": -0.47}], "atoms_within_3.5_Å_of_the_moving_H_xyz": "H 0.00 0.00 0.00; Ga 0.37 -1.68 0.08; Ga 1.57 1.15 -0.66; O 2.20 -0.57 0.08; H -2.29 0.62 -0.05; O -0.60 -1.87 -1.50; O -1.17 -0.09 2.36; Ga -1.15 -0.38 -2.51; O 0.56 0.32 -2.80; O 1.99 1.95 0.98; O 0.52 2.65 -1.24; O -0.81 -2.49 1.43; In 2.28 0.19 2.11; Ga -2.83 -0.10 1.47; O -1.81 1.44 -2.51", "imaginary_wavenumber_cm⁻¹": 134}, "end": {"hydrogen_is": "two H on metals", "hydrogen": [{"nearest_O_Å": 2.42, "its_metals": "Ga at 1.76 Å (4 O), In at 1.89 Å (4 O)", "other_H_Å": 2.216, "Bader_charge_e": -0.46}, {"nearest_O_Å": 2.506, "its_metals": "Ga at 1.62 Å (4 O), Ga at 2.06 Å (4 O)", "other_H_Å": 2.216, "Bader_charge_e": -0.47}]}, "end_over_the_start_eV": {"r²SCAN": 0.19, "HSE06": 0.17, "DD-PBE0": 0.2, "HISS": 0.21, "HSE06, relaxed": 0.17}, "barrier_eV": {"r²SCAN": 0.69, "HSE06": 0.73, "DD-PBE0": 0.79, "HISS": 0.9, "HSE06, relaxed": 0.72}, "barrier's_range_across_methods": {"eV": 0.21, "percent_of_their_mean": 28}, "zero-point_change_eV": -0.07, "rates": {"100 °C": {"prefactor_THz": 71.0, "log10_of_the_rate_per_second": {"r²SCAN": 4.6, "HSE06": 4.0, "DD-PBE0": 3.2, "HISS": 1.7, "HSE06, relaxed": 4.1}, "range_in_decades": 2.8, "H's_rate_over_D's": 1.3}, "250 °C": {"prefactor_THz": 47.0, "log10_of_the_rate_per_second": {"r²SCAN": 7.1, "HSE06": 6.7, "DD-PBE0": 6.1, "HISS": 5.0, "HSE06, relaxed": 6.7}, "range_in_decades": 2.0, "H's_rate_over_D's": 1.2}, "400 °C": {"prefactor_THz": 38.0, "log10_of_the_rate_per_second": {"r²SCAN": 8.4, "HSE06": 8.1, "DD-PBE0": 7.7, "HISS": 6.9, "HSE06, relaxed": 8.2}, "range_in_decades": 1.6, "H's_rate_over_D's": 1.2}}}, {"hop": "from two H on metals to one H on metal and a hydroxyl", "saddles_on_the_way": 1, "H_moves_Å": [0.25, 2.08], "film's_change": {"furthest_move": "O by 0.54 Å", "move_over_0.5_Å": "1 O", "bonds_broken": "1 Ga–O"}, "saddle": {"its_unstable_mode_moves_most": "H", "hydrogen": [{"nearest_O_Å": 2.444, "its_metals": "Ga at 1.76 Å (4 O), In at 1.88 Å (4 O)", "other_H_Å": 2.549, "Bader_charge_e": -0.46}, {"nearest_O_Å": 1.353, "next_O_Å": 2.42, "between_those_O_Å": 2.62, "nearest_O's_metals": "Ga at 1.93 Å (4 O), Ga at 2.17 Å (6 O), In at 2.20 Å (6 O)", "its_metals": "Ga at 1.78 Å (3 O)", "other_H_Å": 2.549, "Bader_charge_e": 0.08}], "atoms_within_3.5_Å_of_the_moving_H_xyz": "H 0.00 0.00 0.00; O -0.90 0.26 0.97; Ga 0.43 -1.41 -0.98; O -0.80 -2.27 0.29; In 2.36 0.50 0.75; Ga -0.22 -1.51 2.02; H -1.97 0.92 -1.33; Ga -2.64 0.23 0.14; O 1.82 -1.24 1.67; O -0.46 -1.48 -2.64; O 1.97 2.39 -0.20; In -0.66 1.54 2.75; O 1.43 2.00 2.24; O 3.14 0.36 -1.19; O 0.04 -0.34 3.40", "imaginary_wavenumber_cm⁻¹": 1245}, "end": {"hydrogen_is": "one H on metal and a hydroxyl", "hydrogen": [{"nearest_O_Å": 2.427, "its_metals": "Ga at 1.76 Å (4 O), In at 1.89 Å (5 O)", "other_H_Å": 2.209, "Bader_charge_e": -0.48}, {"nearest_O_Å": 0.968, "next_O_Å": 2.65, "between_those_O_Å": 3.48, "nearest_O's_metals": "Ga at 1.94 Å (4 O), In at 2.18 Å (6 O)", "other_H_Å": 2.209, "Bader_charge_e": 0.57}], "trapped_electrons": {"of_the_highest_filled_level": "Ga with 3 O has 33% (and gains 0.93 e), In with 5 O has 9% (and gains 0.21 e)", "closest_of_those_metals": "Ga–In at 2.80 Å, against 3.39 in the perfect film"}}, "end_over_the_start_eV": {"r²SCAN": 0.42, "HSE06": 0.34, "DD-PBE0": 0.38, "HISS": 0.51, "HSE06, relaxed": 0.34}, "barrier_eV": {"r²SCAN": 1.07, "HSE06": 1.1, "DD-PBE0": 1.16, "HISS": 1.3, "HSE06, relaxed": 1.1}, "barrier's_range_across_methods": {"eV": 0.23, "percent_of_their_mean": 20}, "zero-point_change_eV": -0.07, "rates": {"100 °C": {"prefactor_THz": 230.0, "log10_of_the_rate_per_second": {"r²SCAN": -0.1, "HSE06": -0.5, "DD-PBE0": -1.3, "HISS": -3.2, "HSE06, relaxed": -0.5}, "range_in_decades": 3.1, "H's_rate_over_D's": 3.8}, "250 °C": {"prefactor_THz": 74.0, "log10_of_the_rate_per_second": {"r²SCAN": 3.6, "HSE06": 3.3, "DD-PBE0": 2.7, "HISS": 1.4, "HSE06, relaxed": 3.3}, "range_in_decades": 2.2, "H's_rate_over_D's": 2.2}, "400 °C": {"prefactor_THz": 48.0, "log10_of_the_rate_per_second": {"r²SCAN": 5.7, "HSE06": 5.5, "DD-PBE0": 5.0, "HISS": 4.0, "HSE06, relaxed": 5.4}, "range_in_decades": 1.7, "H's_rate_over_D's": 1.8}}}, {"hop": "from two H on metals to H₂", "saddles_on_the_way": 2, "H_moves_Å": [2.69, 2.5], "film's_change": {"furthest_move": "O by 1.78 Å", "move_over_0.5_Å": "3 O and 1 Ga", "bonds_broken": "1 In–O and 4 Ga–O", "bonds_made": "2 Ga–O"}, "saddle": {"its_unstable_mode_moves_most": "H", "hydrogen": [{"nearest_O_Å": 2.608, "its_metals": "In at 2.05 Å (4 O), Ga at 2.11 Å (4 O)", "other_H_Å": 1.033, "Bader_charge_e": -0.14}, {"nearest_O_Å": 2.445, "its_metals": "Ga at 1.80 Å (4 O)", "other_H_Å": 1.033, "Bader_charge_e": -0.3}], "atoms_within_3.5_Å_of_the_moving_H_xyz": "H 0.00 0.00 0.00; H 0.72 -0.74 0.09; In -1.24 1.49 -0.67; Ga -1.07 -0.52 1.74; O -2.23 -1.31 0.34; O 0.60 -0.49 2.59; O -0.03 0.98 -2.58; Ga 1.88 -2.11 0.13; Ga 0.66 -0.84 -2.78; O -1.57 1.10 2.49; O 1.31 -2.33 -1.67; O -0.37 3.08 0.85; Ga -2.01 -2.19 -1.29; O -1.06 -1.59 -2.73; O 3.27 -0.78 0.30; O 2.26 2.28 -1.07; O 0.85 -2.90 1.62", "imaginary_wavenumber_cm⁻¹": 629}, "end": {"hydrogen_is": "H₂", "hydrogen": [{"nearest_O_Å": 2.085, "other_H_Å": 0.748, "Bader_charge_e": 0.02}, {"nearest_O_Å": 2.164, "other_H_Å": 0.748, "Bader_charge_e": -0.04}], "trapped_electrons": {"of_the_highest_filled_level": "In with 4 O has 21% (and gains 0.60 e), Ga with 3 O has 20% (and gains 0.60 e)", "closest_of_those_metals": "In–Ga at 2.73 Å, against 3.19 in the perfect film"}}, "end_over_the_start_eV": {"r²SCAN": 0.25, "HSE06": 0.27, "DD-PBE0": 0.34, "HISS": 0.41, "HSE06, relaxed": 0.26}, "barrier_eV": {"r²SCAN": 1.37, "HSE06": 1.49, "DD-PBE0": 1.63, "HISS": 1.83, "HSE06, relaxed": 1.49}, "barrier's_range_across_methods": {"eV": 0.47, "percent_of_their_mean": 30}, "zero-point_change_eV": -0.15, "rates": {"100 °C": {"prefactor_THz": 3500.0, "log10_of_the_rate_per_second": {"r²SCAN": -2.9, "HSE06": -4.6, "DD-PBE0": -6.5, "HISS": -9.2, "HSE06, relaxed": -4.5}, "range_in_decades": 6.3, "H's_rate_over_D's": 2.7}, "250 °C": {"prefactor_THz": 1300.0, "log10_of_the_rate_per_second": {"r²SCAN": 1.9, "HSE06": 0.8, "DD-PBE0": -0.6, "HISS": -2.6, "HSE06, relaxed": 0.8}, "range_in_decades": 4.5, "H's_rate_over_D's": 2.0}, "400 °C": {"prefactor_THz": 820.0, "log10_of_the_rate_per_second": {"r²SCAN": 4.7, "HSE06": 3.8, "DD-PBE0": 2.7, "HISS": 1.2, "HSE06, relaxed": 3.8}, "range_in_decades": 3.5, "H's_rate_over_D's": 1.7}}}]}], "note_on_the_runs": "A run of rough relaxations has up to four, with the time of all and the steps of the longest.", "run_times": ["rough r²SCAN relaxations of a search, in our DFT code, 24 runs (181 atoms): 446 to 1,842 s each on 4 vCPUs (AMD EPYC, Intel Xeon).", "rough r²SCAN bands, with their saddles and descents, in our DFT code, 31 runs (181 atoms): 289 to 6,475 s each on 4 vCPUs (AMD EPYC, Intel Xeon).", "r²SCAN saddle search and single point, in our DFT code, 4 runs (181 atoms): 203 to 661 s each on 8 vCPUs (AMD EPYC, Intel Xeon).", "single points in HSE06, DD-PBE0, HISS, with the search for lower states, in our DFT code, 6 runs (181 atoms): 42 to 111 s each on one H100.", "HSE06 saddle search and single point, in our DFT code, 3 runs (181 atoms): 33 to 48 s each on one H100.", "r²SCAN relaxation and single point, in our DFT code, 3 runs (181 atoms): 157 to 436 s each on 8 vCPUs (AMD EPYC, Intel Xeon).", "HSE06 relaxation and single point, in our DFT code, 3 runs (181 atoms): 26 to 37 s each on one H100.", "the whole cell's rough r²SCAN force constants, by finite differences, in our DFT code, 4 runs (181 atoms): 209 to 236 s each on one H100."]}